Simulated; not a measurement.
{"material": "Pm-3m NbIr₃(100) on Ia-3 Mg₃P₂(100)", "family": "metals on semiconductors and insulators", "design": {"substrate": "Mg3P2", "film": "NbIr3", "fit": 1}, "method": "Our DFT code. r²SCAN+rVV10 with PAW at 480 eV and a dipole correction, on two stoichiometric slabs that meet at one interface, in vacuum. A metal's slab is about 12 Å thick, and another's about 18 to 22 Å, or less in the densest crystals. The learned potential PET-MAD, with D3, thins the strained film, relaxes each slab's far face, and searches the placings of a few stored endings. It moves a magnetic metal, and some other magnets, only as a whole, and those thin as a usual metal does. For up to three pairs of endings, DFT then relaxes up to 6 Å on each side of the interface, with the rest of the film rigid, and the same atoms of each slab alone. The values are those of the pair with the highest work of separation less the cost of its two cuts, which is the potential's less what the bare slabs gain in DFT. Band edges are the unstrained bulk crystals' in HSE06, plus spin–orbit shifts from r²SCAN in VASP where an element is as heavy as Cu (in a magnet, only with Se, Br, Te or I). They are lined up by the atoms' potentials in each slab's middle, and followed to the interface along any field there. Where a metal's carriers enter r²SCAN's own bands, they are read just behind the relaxed atoms. The crystals were relaxed once beforehand in VASP's r²SCAN+rVV10, and PET-MAD ranked their faces.", "check_against_measurements": {"summary": "The barriers were compared with published measurements on 249 pairs, whatever face was measured and with a pair's two barriers related by its measured gap, and were 0.45 eV off for electrons and 0.53 for holes (root mean square), with the largest misses on wide gaps. Their differences between two substrates under one metal beat predicting none, though for electrons only narrowly without the gaps of over 5 eV, but those between two metals on one substrate didn't: they were 0.44 eV off against 0.38, though 70% of those measured at 0.2 eV or more had the right sign. The works were compared with those of 62 pairs, mostly from liquid drops on ceramics or glass and then raised by 28% (the median by which the solid metals' calculated surface energies exceed their liquids' measured surface tensions), and were 0.76 J/m² too high on average, most of all on nitrides, SiC and diamond, and their differences were worse than predicting none (1.04 against 0.54 J/m²). The dipole is unchecked. Where two metals' barriers were calculated to differ by 0.65 eV or more, the measured difference was typically a third of that, so a ranking of metals is the calculation's, and may not hold in real contacts. The 25 electron barriers that were calculated at 0.6 eV or less, with 1.5 eV or more for holes, were 0.5 eV too low on average. About a fifth of the library was added after this comparison: most of its magnets, ordered alloys and semimetals, every crystal of over 24 atoms, and those with Pr, Nd or a noble gas. Eleven electron barriers with those metals, seven of them Cr's, were then 0.77 eV off, or 0.43 without Cr on BN, which was 2.2 eV too low. Three more were stopped unfinished.", "properties": {"electron barrier": {"bar": "missed, with an error in a change of substrate of 0.63 eV, against a bar of 0.40 and 1.31 for predicting no change", "least_change_taken_as_resolved": "0.65 eV"}, "hole barrier": {"bar": "missed, with an error in a change of substrate of 0.80 eV, against a bar of 0.40 and 1.71 for predicting no change", "least_change_taken_as_resolved": "0.8 eV"}}, "failed": {"a barrier's change between two metals on one substrate": "an error of 0.44 eV, against a bar of 0.40 and 0.38 for predicting no change", "work of separation": "an error in a change of 1.04 J/m², against a bar of 0.45 and 0.54 for predicting no change"}}, "known_limit": "Against measurements of liquid metals on crystals with a gap, this method's works of separation did worse than predicting no change. They are those of ideal, clean faces, and can be many times the measured ones, above all on diamond, SiC and nitrides.", "no_result": "In the learned potential PET-MAD the two crystals' atoms mix at once, so the search found no abrupt interface.", "run_times": ["a step, with no result: 945 s on 16 vCPUs (AMD EPYC).", "r²SCAN+rVV10 potentials and edges of a bulk crystal in our DFT code (40 atoms): 16 s on 16 vCPUs (Intel Xeon).", "HSE06 band edges of a bulk crystal in our DFT code (40 atoms): 53 s on 16 vCPUs (Intel Xeon)."]}